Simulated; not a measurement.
{"series": "Selective deposition: HfCl₄ [hafnium tetrachloride] on a layer of each inhibitor on Ru(0001), with a quarter layer of O in hcp hollows (2×2)", "what_changes": "the inhibitor", "about": "These values are gathered from the members' own records, and the series may have further members that aren't given here. A pair of members is compared in the methods that have both. The methods disagree on it if two put it in opposite orders, each by more than any stated margin, and it's otherwise too close to tell if one is within that margin. Signs are counted likewise. A percentage is null where the mean size is within the margin. Agreement between methods doesn't show that they're right.", "quantities": [{"quantity": "the whole precursor's adsorption energy on the full layer, in eV", "methods_and_checks": ["Plane-wave PAW DFT on slabs in the DFT code. Learned potentials proposed the structures, r²SCAN+rVV10 converged them, and any other method is a single point on those. Energies have no zero-point terms. Each member has the fastest of its searched reactions, by transition-state theory at 250 °C and 10 Pa, so the sort can change along the series. A product can fall back until its by-product leaves, or until a further step uses it up, which is assumed to take a second. An H atom that splits off an arriving molecule on a metal is assumed not to return. The layer is one packing in a small periodic cell, on an ideal slab, and a missing molecule repeats in every cell. A real layer has a range of gaps, and boundaries and dirt, and can spread aside to make room. A co-reactant can also change it, as by hydrolysing a silane's remaining ligands. So these numbers don't say whether a real film grows. No barrier in a layer has been checked against a measurement. Forty cases on layers were searched again, from another seed and with twice the effort. In r²SCAN+rVV10, 76 bound states moved by 0.06 eV on average (5% of the binding), and three were lower by 0.2 to 0.9 eV. 126 reactions' tops moved by 0.15 eV (13% of their mean distance from the gas's level): 12 were lower by 0.2 to 1.3 eV, and 14 higher by 0.2 to 1.0. So the fastest rate at 250 °C moved over a hundredfold on 17 of 75 faces. Both searches share their potentials and their rules for sites, and can miss the same path. These are calculated steps on ideal slabs, and no forecast of whether or where a film grows, even where the methods agree. A rule that we built on such steps called 22 of 50 published cases of selective deposition rightly (44%), where always saying “no selectivity” gets 25."], "members": [{"member": "BuSH [butanethiol]", "r²SCAN+rVV10": -0.36, "rev-vdW-DF2": -0.29, "optB88-vdW": -0.45}, {"member": "SiMe₃(NMe₂) [(dimethylamino)trimethylsilane]", "r²SCAN+rVV10": -2.28, "rev-vdW-DF2": -1.8, "optB88-vdW": -1.92}, {"member": "aniline", "r²SCAN+rVV10": -0.44, "rev-vdW-DF2": -0.32, "optB88-vdW": -0.5}], "agreement": {"margin": 0.1, "all methods": {"on_each_member's_sign": {"agree": 3, "disagree": 0}, "on_each_pair's_order": {"agree": 2, "disagree": 0, "too_close_to_tell": 1}}, "rev-vdW-DF2 against r²SCAN+rVV10": {"on_each_member's_sign": {"agree": 3, "disagree": 0}, "on_each_pair's_order": {"agree": 2, "disagree": 0, "too_close_to_tell": 1}, "mean_difference": 0.223, "mean_absolute_difference_as_percent_of_the_mean_size": 21.8, "mean_absolute_difference_in_changes_between_members_as_percent_of_their_mean_size": 21.4}, "optB88-vdW against r²SCAN+rVV10": {"on_each_member's_sign": {"agree": 3, "disagree": 0}, "on_each_pair's_order": {"agree": 2, "disagree": 0, "too_close_to_tell": 1}, "mean_difference": 0.07, "mean_absolute_difference_as_percent_of_the_mean_size": 16.6, "mean_absolute_difference_in_changes_between_members_as_percent_of_their_mean_size": 23.4}}}, {"quantity": "the energy of the fastest reaction's top on the full layer, from the reactants, in eV"}, {"quantity": "the whole precursor's adsorption energy on the layer with one molecule missing, in eV", "methods_and_checks": ["Plane-wave PAW DFT on slabs in the DFT code. Learned potentials proposed the structures, r²SCAN+rVV10 converged them, and any other method is a single point on those. Energies have no zero-point terms. Each member has the fastest of its searched reactions, by transition-state theory at 250 °C and 10 Pa, so the sort can change along the series. A product can fall back until its by-product leaves, or until a further step uses it up, which is assumed to take a second. An H atom that splits off an arriving molecule on a metal is assumed not to return. The layer is one packing in a small periodic cell, on an ideal slab, and a missing molecule repeats in every cell. A real layer has a range of gaps, and boundaries and dirt, and can spread aside to make room. A co-reactant can also change it, as by hydrolysing a silane's remaining ligands. So these numbers don't say whether a real film grows. No barrier in a layer has been checked against a measurement. Forty cases on layers were searched again, from another seed and with twice the effort. In r²SCAN+rVV10, 76 bound states moved by 0.06 eV on average (5% of the binding), and three were lower by 0.2 to 0.9 eV. 126 reactions' tops moved by 0.15 eV (13% of their mean distance from the gas's level): 12 were lower by 0.2 to 1.3 eV, and 14 higher by 0.2 to 1.0. So the fastest rate at 250 °C moved over a hundredfold on 17 of 75 faces. Both searches share their potentials and their rules for sites, and can miss the same path. These are calculated steps on ideal slabs, and no forecast of whether or where a film grows, even where the methods agree. A rule that we built on such steps called 22 of 50 published cases of selective deposition rightly (44%), where always saying “no selectivity” gets 25."], "members": [{"member": "BuSH [butanethiol]", "r²SCAN+rVV10": -0.36, "rev-vdW-DF2": -0.34, "optB88-vdW": -0.51}, {"member": "SiMe₃(NMe₂) [(dimethylamino)trimethylsilane]", "r²SCAN+rVV10": -3.02, "rev-vdW-DF2": -2.5, "optB88-vdW": -2.59}, {"member": "aniline", "r²SCAN+rVV10": -2.2, "rev-vdW-DF2": -1.77, "optB88-vdW": -2.05}], "agreement": {"margin": 0.1, "all methods": {"on_each_member's_sign": {"agree": 3, "disagree": 0}, "on_each_pair's_order": {"agree": 3, "disagree": 0}}, "rev-vdW-DF2 against r²SCAN+rVV10": {"on_each_member's_sign": {"agree": 3, "disagree": 0}, "on_each_pair's_order": {"agree": 3, "disagree": 0}, "mean_difference": 0.323, "mean_absolute_difference_as_percent_of_the_mean_size": 17.4, "mean_absolute_difference_in_changes_between_members_as_percent_of_their_mean_size": 18.8}, "optB88-vdW against r²SCAN+rVV10": {"on_each_member's_sign": {"agree": 3, "disagree": 0}, "on_each_pair's_order": {"agree": 3, "disagree": 0}, "mean_difference": 0.143, "mean_absolute_difference_as_percent_of_the_mean_size": 13.1, "mean_absolute_difference_in_changes_between_members_as_percent_of_their_mean_size": 21.8}}}, {"quantity": "the energy of the fastest reaction's top on the layer with one molecule missing, from the reactants, in eV"}]}